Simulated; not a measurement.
{"reaction": "SiH(CH3)3 + N2H4 → SiH(CH3)2(NHNH2) + CH4", "what": "Protolysis in the gas: the NH2NH of N2H4 takes the place of CH3 on Si, and that leaves with its H.", "about": "One reaction of two uncharged molecules in the gas. The first is a precursor for atomic layer or chemical vapour deposition, a fragment of one or the product of its earlier exchanges, and the other a co-reactant, etchant, by-product or radical that it may meet. Such reactions run where doses overlap, and are only analogues of those on a surface. The reaction was listed by rule, so the same pair may react faster in another way, and its molecules may never have been made. Each is taken as a monomer, though some, such as BH3 and many of Al's, dimerise. Formulas show which atoms are joined, and no multiple bonds.", "method": {"program": "PySCF 2.15.1, in Gaussian basis sets with density fitting. Elements beyond Kr have scalar-relativistic core potentials, and lighter ones no relativity.", "search": "The learned potential OrbMol-v2 searched each molecule's shapes, conformers and spins. It sought the path from random guesses with the bonds half made, and by drawing the free molecules together, and followed each saddle down on both sides. Isomers of one complex are taken to interconvert freely.", "structures": "The lowest few forms of each molecule and the lowest path's saddles were relaxed in ωB97X-D3(BJ), in def2-TZVP with def2-SVP on C and H. So were that path's intermediates, and the reactants' complex and the deepest one where the potential binds them by over 34 kJ/mol, in one whole spin. That functional also gave the harmonic vibrations (by finite differences), the dipoles, the Mayer bond orders and the Hirshfeld charges, whose free atoms are spherical, spin-restricted Hartree–Fock ones.", "energies": "Single points on those structures in def2-TZVPD, with no counterpoise correction. ωB97M-V is the main method, and each molecule has the spin that is lowest in it. Open shells are unrestricted, and so is a singlet saddle, pair's complex or molecule with a partly filled d shell, where ωB97X-D3(BJ) finds that lower. Those states were tested for stability only in that functional, from which the others start. The d⁰ molecules of Cr, Ru and Os were tested too, unless a doubt says otherwise, but are taken as open shells only where all four functionals prefer that by 8 kJ/mol or more, since exact exchange favours it. Other singlet molecules are restricted and untested. r²SCAN has no exact exchange, and usually puts barriers too low. Spin–orbit coupling is left out, but for the levels of free O, OH and halogen atoms, which are from separate first-order PBE0 runs in our DFT code.", "CCSD(T)": "On restricted Hartree–Fock orbitals with a frozen core, in def2-TZVPP, plus MP2's change on going to def2-QZVPP. It isn't extrapolated to a complete basis. Transition metals' outer s and p shells, and the d shells of Ga to Br and In to I, are correlated in these valence bases with no counterpoise correction, which overbinds their saddles and complexes (by up to 26 kJ/mol, or 39%, in a few tests in MP2).", "thermal_terms": "Ideal gases at 1 bar, of rigid rotors with unscaled harmonic vibrations, each in one conformer. The entropy of modes under about 100 cm⁻¹ is damped by Grimme's formula. All the methods share these terms.", "rates": "Transition-state theory from the free reactants over each saddle, with Eckart's tunnelling. That is in series with their meeting, as hard spheres 5 Å across, and with the products' parting, by detailed balance with such a meeting (or for a single product, with its falling apart at kT/h). They're forward rates, in the limit of high pressure, with any complex in a steady state. An error of 10 kJ/mol changes one eightfold at 300 °C. The shared entropies' error can be tenfold too, and isn't in the spread."}, "known_errors": ["Against measurements on small molecules, ωB97M-V missed three of our five marks. Its reaction enthalpies are off by 7 kJ/mol on average (8%) in 27 cases with no transition metal, which passed, and by 20 (24%) in 14 with one, which missed. Its 16 rates of abstraction are off threefold on average, which passed. Its 12 other rates are off twentyfold, and their changes between like cases by 106%, which missed. The worst are its only two of transition metals: Ti(NMe2)4 with NH3 is ten million times too slow, for no known reason, and Fe(CO)4 with H2, which changes spin, 20,000 times too fast. Its 20 activation energies are off by 7 kJ/mol (42%), which missed. In that order CCSD(T), which lacks that Ti case, is off by 6%, 16%, elevenfold, eightfold and 21%. Four more cases have no calculated rate. Nearly all the rates are of silanes and germanes, and none is of Mo, W, Ru, Rh or Ir, nor of an exchange between centres, a silylation, an addition to an oxo or a transfer of O.", "In 47 random cases with a rate, most of them small, a separate search from other random starts gave one over ten times higher in 1 (2%), by 300,000 times, and over ten times lower in 2.", "DFT refines only the potential's lowest saddle for a stage, unless that fails. "], "molecules": {"SiH(CH3)3": {"spin": "singlet", "reacting_bonds": ["Si–C 1.87 Å, order 1.11"], "charges_e": ["Si +0.36"], "dipole_D": 0.64, "symmetry_number": 3}, "N2H4": {"spin": "singlet", "reacting_bonds": ["H–N 1.02 Å, order 0.99"], "dipole_D": 2.04, "symmetry_number": 2}, "SiH(CH3)2(NHNH2)": {"spin": "singlet", "reacting_bonds": ["Si–N 1.73 Å, order 1.08; summed over that group's 2 donor atoms, 1.11"], "charges_e": ["Si +0.39"], "dipole_D": 1.72, "symmetry_number": 1}, "CH4": {"spin": "singlet", "reacting_bonds": ["H–C 1.10 Å, order 1.00"], "dipole_D": 0.0, "symmetry_number": 12}}, "reaction_enthalpy_at_298_K_kJ_mol": {"ωB97M-V": -59.4, "PW6B95-D3(BJ)": -59.7, "PBE0-D3(BJ)": -54.9, "r²SCAN-D4": -60.0, "CCSD(T)": -59.1, "range": "5.1 kJ/mol, 9% of their mean size", "signs": "agree"}, "of_which_zero_point_kJ_mol": -5.0, "reaction_entropy_at_298_K_J_mol_K": -7.8, "ωB97M-V_reaction_free_energy_at_1_bar_kJ_mol": {"100 °C": -56.3, "200 °C": -55.2, "300 °C": -54.1, "400 °C": -53.0}, "paths": [{"whole_spin": "singlet", "tries": 160, "path": "The lowest found. A lower one may exist.", "stages": [{"saddle_between": "the reactants' complex and the products' complex, by descents on the potential, whose saddle is like this one", "imaginary_mode_cm-1": "1187i", "enthalpy_over_the_free_reactants_at_298_K_kJ_mol": {"ωB97M-V": 192.1, "PW6B95-D3(BJ)": 192.7, "PBE0-D3(BJ)": 181.8, "r²SCAN-D4": 177.3, "CCSD(T)": 196.7, "range": "19.4 kJ/mol, 10% of their mean size", "signs": "agree"}, "of_which_zero_point_kJ_mol": -6.6, "entropy_at_298_K_J_mol_K": -151.2, "parting": ["Si–C 2.43 Å, order 0.49", "H–N 1.16 Å, order 0.57"], "forming": ["Si–N 1.88 Å, order 0.74; summed over that group's 2 donor atoms, 0.79", "H–C 1.58 Å, order 0.38"], "charge_on_the_first_reactants_atoms_e": -0.2, "structure_Å": "C 0.00 0.00 0.00; H -0.84 0.31 -0.64; H -0.25 0.38 1.01; H -0.03 -1.10 0.06; Si 1.58 0.76 -1.68; H 2.86 1.12 -2.44; C 0.96 -0.63 -2.76; H 1.52 -1.55 -2.54; H -0.11 -0.85 -2.61; H 1.14 -0.39 -3.82; C 0.72 2.42 -1.63; H -0.37 2.31 -1.74; H 1.09 3.09 -2.41; H 0.89 2.91 -0.65; N 3.61 1.41 0.23; H 3.18 2.15 0.78; H 3.92 1.82 -0.64; N 2.57 0.48 -0.11; H 2.93 -0.47 -0.02; H 1.49 0.44 0.31"}]}], "rates": {"°C": [100, 200, 300, 400], "log10_rate_constant_cm3_per_molecule_and_s": {"ωB97M-V": [-40.8, -35.2, -31.4, -28.8], "PW6B95-D3(BJ)": [-40.9, -35.2, -31.5, -28.8], "PBE0-D3(BJ)": [-39.3, -34.0, -30.5, -28.0], "r²SCAN-D4": [-38.7, -33.5, -30.1, -27.6], "CCSD(T)": [-41.4, -35.7, -31.8, -29.1], "range": [2.7, 2.2, 1.7, 1.5]}, "ωB97M-V_log10_chance_per_collision": [-31.5, -25.9, -22.2, -19.6], "ωB97M-V_limited_at_300_°C_by": "a saddle", "ωB97M-V_tunnelling_factor_at_the_highest_saddle": [2.9, 1.8, 1.5, 1.3]}, "run_times": ["search over shapes, conformers and spins, with the learned potential OrbMol-v2, 4 runs (5 to 15 atoms): 9 to 28 s each on 4 vCPUs (AMD EPYC, Intel Xeon).", "ωB97X-D3(BJ) relaxations and vibrations, and single points in four functionals, in PySCF, 3 runs (5 to 14 atoms): 15 to 213 s each on 4 vCPUs (AMD EPYC).", "ωB97X-D3(BJ) relaxations and vibrations, and single points in four functionals, in PySCF (15 atoms): 418 s on 8 vCPUs (Intel Xeon).", "search for a reaction's path, with the learned potential OrbMol-v2, 2 runs (20 atoms): 702 to 960 s each on 16 vCPUs (AMD EPYC).", "ωB97X-D3(BJ) saddle search and vibrations, and single points in four functionals, in PySCF (20 atoms): 780 s on 8 vCPUs (AMD EPYC).", "CCSD(T) in a triple-zeta basis, and MP2 in that and a quadruple-zeta one, in PySCF, 2 runs (15 to 20 atoms): 477 to 2,038 s each on 16 vCPUs (AMD EPYC).", "CCSD(T) in a triple-zeta basis, and MP2 in that and a quadruple-zeta one, in PySCF (14 atoms): 525 s on 8 vCPUs (Intel Xeon).", "CCSD(T) in a triple-zeta basis, and MP2 in that and a quadruple-zeta one, in PySCF, 2 runs (5 to 6 atoms): 7 to 22 s each on 4 vCPUs (AMD EPYC)."]}